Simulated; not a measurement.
{"formula": "TiMn4Pd15", "space_group": "P4/mmm", "property": "magnetocrystalline anisotropy and orbital moments", "method": {"name": "r²SCAN with spin–orbit coupling, in the projected form, by second variation, summed by tetrahedra", "program": "dft", "known_error": "On 20 ferromagnetic metals in our tests, given their measured structures and orders, it had the measured easy direction for 16 and the anisotropy constant within a factor of two for 10, but another order can reverse its sign. r²SCAN has no unique form for spins that can tilt. On 60 random magnets with small cells, in the DFT code but with smearing, older PAW data and coarser k-meshes, the spin–orbit part in its multicollinear form, which we trust less, differed from the projected form's by a median of 21%, and had the other sign for 6. In the projected form, second variation came within 10% of self-consistent runs for 56 of the 58 of those that had both."}, "notes": ["The anisotropy is for 0 K, and includes the dipolar energy. We haven't tested the orbital moments against measurements.", "The remaining notes are on the crystal's structure and ground state.", "r²SCAN can give a metal moments that are too large, or that the real one lacks, and can choose the wrong order."], "structure": {"cell": {"a": 3.902, "c": 19.489}, "sites": [["Ti", "1a", 0, 0, 0], ["Mn", "2g", 0, 0, 0.2006], ["Mn", "2g", 0, 0, 0.3994], ["Pd", "1c", 0.5, 0.5, 0], ["Pd", "2e", 0, 0.5, 0.5], ["Pd", "2h", 0.5, 0.5, 0.1989], ["Pd", "2h", 0.5, 0.5, 0.4002], ["Pd", "4i", 0, 0.5, 0.0979], ["Pd", "4i", 0, 0.5, 0.2999]], "relaxed_in": "r²SCAN", "starting_structure": "a guess, made by putting other elements into another crystal's structure, and relaxing or resizing it with learned potentials"}, "values": {"anisotropy_constant_MJ_per_m3": 0.01, "anisotropy_energy_meV_per_magnetic_atom": 0.0048, "easy_axis": "c", "direction_is_clear_of_the_k_point_error": false, "orbital_moments_μB": {"spins along c": {"Mn1": 0.012, "Mn2": 0.014, "Pd3": 0.008, "Pd4": 0.013, "Pd5": 0.004, "Pd6": 0.013}, "spins along a": {"Mn1": 0.013, "Mn2": 0.014, "Pd3": 0.009, "Pd4": 0.013, "Pd5": 0.002, "Pd6": 0.011}}}, "ground_state": {"method": "r²SCAN", "program": "dft", "energy_above_hull_meV_per_atom": 3, "magnetic_order": "antiferromagnetic"}, "notes_on_the_results": {"notes": ["In the calculated order, spins are parallel out to 3.90 Å, and opposed in all of the Mn2–Mn2 pairs at 3.92 Å and in none of the Mn1–Mn2 pairs at 5.50 Å. An element's sites are numbered as they come in the structure. The real crystal's pattern can be another.", "Spin–orbit coupling is added to the collinear state by second variation. In r²SCAN the spin moments within atomic spheres are Mn1 ±4.19, Mn2 ±4.17, Pd3 ±0.15, Pd4 ±0.19, Pd5 ±0.06, Pd6 ±0.20 μB.", "The easy axis comes out as c. Spins at right angles to it, along a, cost 0.0048 meV per magnetic atom more, so K = 0.010 MJ/m³, to within about 0.063 from the k-points and how they are summed. K is too near its error, so which direction is easier isn't settled.", "In meV per magnetic atom, the energy along a less that along c is made of +0.073 from spin–orbit coupling in second variation with smearing, +0.059 from removing the smearing and −0.127 from the dipolar fields between the atoms (without a sample's shape). Half the change in each element's spin–orbit energy is Ti +0.001, Mn +0.011, Pd +0.064. That splits what two elements cause together equally between them, and would add up to the first part if second order were exact. The shares leave out what removing the smearing adds, so they are at best a rough guide to which element causes the anisotropy.", "Orbital moments are means over a site's atoms, projected on orthogonalised (Löwdin) atomic orbitals, in second variation, and positive where parallel to the atom's spin.", "The dipolar part is summed over the spin density of the run without spin–orbit coupling. It leaves out each atom's field on itself, taking an atom to be all the points that lie nearest to it.", "In its projected form, r²SCAN sees the spin density only along the direction that is being tested, so a tilt of the spins away from that direction has no exchange field.", "The finest k-mesh has 4,374 points. The directions' energies are summed on it by tetrahedra, which have no smearing but converge more slowly with the k-mesh. The density, the spin and orbital moments and the elements' shares have a Gaussian smearing of 0.1 eV. The PAW data and the cutoff, of 528 eV, are the defaults of the DFT code."]}, "run_times": {"this_property": ["r²SCAN single point (20 atoms, 162 k-points, spin-polarised): 34 s on 16 vCPUs (Intel Xeon).", "NumPy and SciPy, dipolar sum over the spin density: 7 s on 16 vCPUs (Intel Xeon).", "r²SCAN single point with force-theorem magnetic anisotropy, continued from the converged state, 3 runs (20 atoms, 162 k-points, spin-polarised): from 2.3 min to 15 min (4,374-point k-mesh for the non-self-consistent bands) on 16 vCPUs (Intel Xeon), summing to 24 min.", "Together these used 6.7 vCPU-hours."]}}